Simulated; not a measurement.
{"material": "F-43m ZnS(100) on I4/mmm SrO₂(001)", "family": "junctions of semiconductors and insulators", "design": {"substrate": "SrO2", "film": "ZnS", "fit": 1}, "method": "One abrupt interface between two stoichiometric slabs in vacuum, at 0 K, with the film strained to the substrate. Indices are on the axes of each space group's standard setting. Each crystal was relaxed beforehand in r²SCAN+rVV10 in VASP. The learned potential PET-MAD ranked its faces and endings, and with D3 chose the arrangement, and but for magnetic metals and some other magnets set the film's thinning and inner displacements and each slab's far face, which DFT holds as they are. r²SCAN+rVV10 in our DFT code (PAW, 480 eV, dipole correction) relaxed up to 6 Å on each side of the interface, and the same atoms of each slab alone, for up to three pairs of endings. The values are those of the pair with the highest work of separation less the cost of its two cuts, which is the potential's less what the bare slabs gain in DFT. Band edges are those of the unstrained bulk crystals in HSE06, plus any spin–orbit shift from r²SCAN in VASP, lined up by the atoms' potentials in each slab's middle, and followed to the interface along any field there.", "check_against_measurements": {"summary": "The valence offsets were compared with published measurements on 103 pairs, whatever face was measured, and the conduction offsets on 40, many of them derived from measured gaps. They were 0.91 and 0.93 eV off (root mean square). Half of the valence offsets were within 0.38 eV, but 19 missed by over 1 eV, and the worst by 3.9 eV. Sorted afterwards, those with a face that is said to be made neutral by a partly filled plane, or with a warning of a field, did no better than predicting no change, and those with a gap of over 6 eV were about 1.2 eV off. The work and the dipole are unchecked. About a fifth of the library was added after this comparison: most of its magnets, ordered alloys and semimetals, every crystal of over 24 atoms, and those with Pr, Nd or a noble gas.", "properties": {"valence offset": {"bar": "missed, with a mean error in a change of 0.92 eV, against a bar of 0.35 and 1.76 for predicting no change", "least_change_taken_as_resolved": "0.95 eV"}, "conduction offset": {"bar": "missed, with a mean error in a change of 0.70 eV, against a bar of 0.35 and 1.42 for predicting no change", "least_change_taken_as_resolved": "0.95 eV"}}}, "known_limit": "Our DFT code often warns that a k-mesh, which is shifted off Γ, lacks the crystal's symmetry. For 107 bulk crystals with that warning, the HSE06 gaps were within 0.1 eV of VASP's. Its effect on the slabs is untested.", "warnings": ["Nothing tests how far the two crystals would react in time, or whether this interface could be grown. Other faces, endings or oxygen contents can give very different values."], "caution": "Some of these results are doubtful; see the notes after them.", "substrate": {"formula": "SrO2", "space_group": "I4/mmm", "lattice_lengths_A": [3.532, 3.532, 6.64], "face": "(001)", "cells_in_the_ending": 1, "outer_planes_before_relaxing": "O, Sr at 0.7 Å, O at 1.5 Å", "on_the_relaxed_bare_face": "each element's outermost atom lies at a depth of 0.0 Å for O and 0.8 Å for Sr", "hse06_gap_eV": 4.7, "r2scan_rvv10_gap_without_spin_orbit_coupling_eV": 3.46, "spin_orbit_coupling_included": true, "bare_ionisation_energy_eV": 5.97, "bare_electron_affinity_eV": 1.27}, "film": {"formula": "ZnS", "space_group": "F-43m", "lattice_lengths_A": [5.37, 5.37, 5.37], "face": "(100)", "cells_in_the_ending": 2, "outer_planes_before_relaxing": "Zn, S₂ at 1.3 Å, Zn₂ at 2.7 Å", "on_the_relaxed_bare_face": "each element's outermost atom lies at a depth of 0.0 Å for Zn and 0.1 Å for S", "note": "The lattice lengths are the unstrained crystal's, and the bare levels the strained film's.", "hse06_gap_eV": 3.4, "r2scan_rvv10_gap_without_spin_orbit_coupling_eV": 2.7, "spin_orbit_coupling_included": true, "bare_ionisation_energy_eV": 6.43, "bare_electron_affinity_eV": 3.03}, "fit": "4 cells of ZnS(100) on 5 of SrO₂(001), with [01-1] along [120], in 62.4 Å² and 146 atoms; the film is strained by +4.0% and +4.0% in the plane and −5.0% along its normal", "values": {"valence_offset_eV": 0.96, "conduction_offset_eV": -0.34, "work_of_separation_J_per_m2": 0.45, "shortest_distance_across_A": 2.14, "interface_dipole_eV": 1.42, "alignment": "straddling (type I), with the lower conduction edge in ZnS and the higher valence edge in ZnS"}, "standard_errors": {}, "definitions": {"valence_offset_eV": "The film's valence edge less the substrate's.", "conduction_offset_eV": "The film's conduction edge less the substrate's.", "work_of_separation_J_per_m2": "The energy to part the interface into two relaxed slabs, with the film still strained.", "shortest_distance_across_A": "The shortest distance between an atom of the substrate and one of the film.", "interface_dipole_eV": "How far joining raises the film's levels against the substrate's, from where a common vacuum level puts them."}, "search": ["the learned potential PET-MAD, with D3's dispersion, relaxed 32 placings of 2 pairs of endings, and has a work of separation of 0.47 J/m² for this one", "SrO₂ ends, before relaxing and in one cell of its face, in O, Sr at 0.7 Å, O at 1.5 Å", "ZnS(100) is made neutral by a partly filled outer plane, and ends, before relaxing and in 2 cells of its face, in Zn, S₂ at 1.3 Å, Zn₂ at 2.7 Å"], "other_endings": ["in the same DFT with ZnS ending in S, Zn₂ at 1.3 Å, S₂ at 2.7 Å, which ranks 0.57 J/m² behind: valence offset −1.86 eV, conduction offset −3.16 eV, dipole +0.17 eV and work of separation 0.19 J/m², with a bare ionisation energy of 8.00 eV for ZnS and S–O nearest across (its joined cell's furthest atom, of Zn, moved 0.52 Å)"], "bonding": "shortest distance across 2.14 Å (Zn–O, the film's atom first); contacts within 1.17 times their covalent radii and 0.7 Å of both atoms' shortest: Zn–O 3.2 per nm² at 2.14–2.15 Å, S–Sr 3.2 per nm² at 3.28 Å", "structure": {"cell_A": [[3.532, 7.063, 0.0], [-7.063, 3.532, 0.0], [0.0, 0.0, 50.4]], "symbols": "O Sr O O Sr O O Sr O O Sr O O Sr O O Sr O O Sr O O Sr O O Sr O O Sr O O Sr O O Sr O O Sr O O Sr O O Sr O O Sr O O Sr O O Sr O O Sr O O Sr O O Sr O O Sr O O Sr O O Sr O O Sr O O Sr O O Sr O O Sr O O Sr O O Sr O Zn S S Zn Zn S S Zn Zn S S Zn Zn S S Zn Zn S S Zn Zn S S Zn Zn S S Zn Zn S S Zn Zn S S Zn Zn S S Zn Zn S S Zn Zn S S Zn Zn S S Zn Zn S S Zn", "substrate_atoms": 90, "positions_from_the_learned_potential_A": [[-0.0, 7.06, 7.06], [-1.77, 5.29, 7.86], [-0.0, 7.06, 8.57], [-1.78, 5.3, 10.41], [-3.54, 3.53, 11.16], [-1.77, 5.3, 11.9], [-3.53, 3.53, 13.73], [-1.77, 5.3, 14.47], [-3.53, 3.53, 15.22], [-1.77, 5.3, 17.05], [-3.53, 3.53, 17.79], [-1.77, 5.3, 18.54], [-3.53, 3.53, 20.37], [-1.78, 5.28, 21.09], [-3.54, 3.56, 21.87], [-1.72, 5.36, 23.93], [-3.53, 3.49, 24.63], [-1.77, 5.2, 25.44], [-3.54, 3.52, 7.06], [-1.77, 8.82, 7.86], [-3.53, 3.53, 8.57], [-1.78, 8.83, 10.41], [-3.54, 7.06, 11.16], [-1.77, 8.83, 11.9], [-3.53, 7.06, 13.73], [-1.77, 8.83, 14.47], [-3.53, 7.06, 15.22], [-1.77, 8.83, 17.05], [-3.53, 7.06, 17.79], [-1.77, 8.83, 18.54], [-3.53, 7.06, 20.37], [-1.76, 8.83, 21.12], [-3.51, 7.02, 21.87], [-1.75, 8.84, 23.68], [-3.53, 7.11, 24.62], [-1.76, 8.83, 25.18], [-3.54, 7.06, 7.06], [-5.3, 5.29, 7.86], [-3.53, 7.06, 8.57], [-5.31, 5.3, 10.41], [3.53, 7.06, 11.16], [-5.3, 5.3, 11.9], [0.0, 0.0, 13.73], [-5.3, 5.3, 14.47], [0.0, 0.0, 15.22], [-5.3, 5.3, 17.05], [0.0, 0.0, 17.79], [-5.3, 5.3, 18.54], [0.0, 0.0, 20.37], [-5.28, 5.31, 21.09], [-7.03, 3.56, 21.85], [-5.33, 5.24, 23.95], [3.47, 7.02, 24.29], [-5.27, 5.42, 25.45], [3.53, 7.06, 7.06], [1.76, 5.29, 7.86], [-3.53, 10.59, 8.57], [1.76, 5.3, 10.41], [-0.0, 3.53, 11.16], [1.77, 5.3, 11.9], [-0.0, 3.53, 13.73], [1.77, 5.3, 14.47], [-0.0, 3.53, 15.22], [1.77, 5.3, 17.05], [-0.0, 3.53, 17.79], [1.77, 5.3, 18.54], [-0.0, 3.53, 20.37], [1.77, 5.28, 21.09], [0.01, 3.52, 21.86], [1.83, 5.26, 23.59], [0.0, 3.53, 24.47], [1.72, 5.33, 25.09], [-0.0, 3.52, 7.06], [-1.77, 1.76, 7.86], [-0.0, 3.53, 8.57], [-1.78, 1.77, 10.41], [-0.0, 7.06, 11.16], [-1.77, 1.77, 11.9], [-0.0, 7.06, 13.73], [-1.77, 1.77, 14.47], [-0.0, 7.06, 15.22], [-1.77, 1.77, 17.05], [-0.0, 7.06, 17.79], [-1.77, 1.77, 18.54], [-0.0, 7.06, 20.37], [-1.77, 1.78, 21.09], [-0.02, 7.02, 21.85], [-1.82, 1.82, 23.59], [0.06, 7.11, 24.29], [-1.7, 1.73, 25.09], [1.78, 7.07, 43.34], [-0.81, 1.91, 43.2], [-4.47, 3.41, 43.2], [-2.64, 2.66, 41.88], [-6.17, 4.42, 41.88], [-3.53, 9.72, 40.59], [-5.28, 6.18, 40.59], [1.78, 7.07, 39.29], [0.01, 3.54, 39.32], [-0.87, 1.77, 38.04], [-4.4, 3.54, 38.04], [-4.4, 7.95, 36.77], [-6.17, 4.42, 36.77], [-3.52, 9.72, 35.49], [-5.29, 6.19, 35.49], [1.78, 7.07, 34.22], [0.01, 3.54, 34.22], [-0.87, 1.77, 32.94], [-4.4, 3.54, 32.94], [-4.39, 7.97, 31.66], [-6.18, 4.41, 31.67], [-3.52, 9.73, 30.37], [-5.29, 6.19, 30.43], [-3.52, 5.3, 29.16], [0.01, 3.54, 29.14], [-0.86, 1.8, 27.82], [-4.18, 3.45, 27.83], [-5.95, 4.6, 27.28], [-3.52, 5.31, 43.34], [-2.57, 7.21, 43.2], [0.82, 5.17, 43.2], [-4.41, 7.95, 41.88], [-0.88, 6.19, 41.88], [-1.77, 4.43, 40.59], [0.02, 7.95, 40.59], [-3.52, 5.3, 39.29], [-1.75, 8.84, 39.32], [-2.64, 7.07, 38.04], [0.89, 5.3, 38.04], [-2.64, 2.65, 36.77], [-0.87, 6.19, 36.77], [-1.75, 4.42, 35.49], [0.01, 7.95, 35.49], [-3.52, 5.3, 34.22], [-1.75, 8.84, 34.22], [-2.64, 7.07, 32.94], [0.89, 5.3, 32.94], [-2.65, 2.64, 31.66], [-0.86, 6.2, 31.67], [-1.76, 4.43, 30.43], [0.01, 7.95, 30.37], [1.78, 7.07, 29.06], [-1.76, 8.84, 29.08], [-2.88, 7.16, 27.83], [0.88, 5.27, 27.81], [-1.1, 6.01, 27.29]], "relaxed_positions_A": [[-0.0, 7.06, 7.06], [-1.77, 5.29, 7.86], [-0.0, 7.06, 8.57], [-1.78, 5.3, 10.41], [-3.54, 3.53, 11.16], [-1.77, 5.3, 11.9], [-3.53, 3.53, 13.73], [-1.77, 5.3, 14.47], [-3.53, 3.53, 15.22], [-1.77, 5.3, 17.05], [-3.53, 3.53, 17.79], [-1.77, 5.3, 18.54], [-3.53, 3.53, 20.37], [-1.78, 5.28, 21.1], [-3.55, 3.57, 21.86], [-1.7, 5.35, 23.89], [-3.53, 3.5, 24.6], [-1.81, 5.23, 25.39], [-3.54, 3.52, 7.06], [-1.77, 8.82, 7.86], [-3.53, 3.53, 8.57], [-1.78, 8.83, 10.41], [-3.54, 7.06, 11.16], [-1.77, 8.83, 11.9], [-3.53, 7.06, 13.73], [-1.77, 8.83, 14.47], [-3.53, 7.06, 15.22], [-1.77, 8.83, 17.05], [-3.53, 7.06, 17.79], [-1.77, 8.83, 18.54], [-3.53, 7.06, 20.37], [-1.76, 8.83, 21.13], [-3.51, 7.02, 21.86], [-1.76, 8.83, 23.66], [-3.52, 7.1, 24.6], [-1.76, 8.83, 25.16], [-3.54, 7.06, 7.06], [-5.3, 5.29, 7.86], [-3.53, 7.06, 8.57], [-5.31, 5.3, 10.41], [3.53, 7.06, 11.16], [-5.3, 5.3, 11.9], [0.0, 0.0, 13.73], [-5.3, 5.3, 14.47], [0.0, 0.0, 15.22], [-5.3, 5.3, 17.05], [0.0, 0.0, 17.79], [-5.3, 5.3, 18.54], [0.0, 0.0, 20.37], [-5.28, 5.31, 21.09], [-7.03, 3.58, 21.84], [-5.36, 5.25, 23.89], [3.48, 7.01, 24.27], [-5.24, 5.37, 25.39], [3.53, 7.06, 7.06], [1.76, 5.29, 7.86], [-3.53, 10.59, 8.57], [1.76, 5.3, 10.41], [-0.0, 3.53, 11.16], [1.77, 5.3, 11.9], [0.0, 3.53, 13.73], [1.77, 5.3, 14.47], [0.0, 3.53, 15.22], [1.77, 5.3, 17.05], [0.0, 3.53, 17.79], [1.77, 5.3, 18.54], [0.0, 3.53, 20.37], [1.77, 5.28, 21.1], [0.0, 3.53, 21.86], [1.83, 5.25, 23.57], [0.0, 3.53, 24.45], [1.71, 5.33, 25.07], [-0.0, 3.52, 7.06], [-1.77, 1.76, 7.86], [-0.0, 3.53, 8.57], [-1.78, 1.77, 10.41], [-0.0, 7.06, 11.16], [-1.77, 1.77, 11.9], [0.0, 7.06, 13.73], [-1.77, 1.77, 14.47], [0.0, 7.06, 15.22], [-1.77, 1.77, 17.05], [0.0, 7.06, 17.79], [-1.77, 1.77, 18.54], [0.0, 7.06, 20.37], [-1.77, 1.78, 21.1], [-0.03, 7.02, 21.84], [-1.83, 1.81, 23.58], [0.06, 7.12, 24.27], [-1.7, 1.74, 25.07], [1.77, 7.07, 43.35], [-0.81, 1.91, 43.2], [-4.48, 3.41, 43.2], [-2.65, 2.66, 41.89], [-6.18, 4.42, 41.89], [-3.54, 9.72, 40.59], [-5.28, 6.18, 40.59], [1.77, 7.07, 39.3], [0.01, 3.54, 39.32], [-0.88, 1.77, 38.05], [-4.41, 3.54, 38.05], [-4.41, 7.95, 36.77], [-6.17, 4.42, 36.77], [-3.52, 9.72, 35.5], [-5.29, 6.19, 35.5], [1.77, 7.07, 34.22], [0.01, 3.54, 34.22], [-0.88, 1.77, 32.95], [-4.41, 3.54, 32.95], [-4.4, 7.97, 31.67], [-6.18, 4.41, 31.67], [-3.52, 9.72, 30.37], [-5.29, 6.18, 30.43], [-3.52, 5.3, 29.16], [0.01, 3.54, 29.15], [-0.89, 1.82, 27.8], [-4.2, 3.47, 27.81], [-5.96, 4.63, 27.27], [-3.53, 5.31, 43.35], [-2.58, 7.21, 43.2], [0.82, 5.17, 43.2], [-4.41, 7.95, 41.89], [-0.88, 6.19, 41.89], [-1.77, 4.43, 40.59], [0.02, 7.95, 40.59], [-3.52, 5.31, 39.3], [-1.76, 8.84, 39.32], [-2.64, 7.07, 38.05], [0.89, 5.3, 38.05], [-2.64, 2.66, 36.77], [-0.88, 6.19, 36.77], [-1.76, 4.42, 35.5], [0.01, 7.95, 35.5], [-3.52, 5.3, 34.22], [-1.76, 8.84, 34.22], [-2.64, 7.07, 32.95], [0.89, 5.3, 32.95], [-2.65, 2.64, 31.67], [-0.86, 6.2, 31.67], [-1.76, 4.43, 30.43], [0.0, 7.95, 30.37], [1.77, 7.07, 29.07], [-1.76, 8.84, 29.07], [-2.85, 7.14, 27.81], [0.9, 5.26, 27.8], [-1.09, 5.98, 27.27]], "largest_force_eV_per_A": 0.068}, "notes_on_the_results": {"warnings": ["ZnS's bare levels, and so the dipole, are those of its partly filled plane, and may be far from a real surface's. So may the line-up, where the crystals hardly bond."]}, "run_times": ["structure search with the learned potential PET-MAD and D3 (146 atoms): 358 s on 16 vCPUs (AMD EPYC).", "r²SCAN+rVV10 potentials and edges of a bulk crystal in our DFT code, 2 runs (2 to 3 atoms): 4 to 7 s each on 16 vCPUs (AMD EPYC, Intel Xeon).", "HSE06 band edges of a bulk crystal in our DFT code, 2 runs (2 to 3 atoms): 8 to 9 s each on 16 vCPUs (Intel Xeon).", "r²SCAN+rVV10 relaxation of a slab in our DFT code, 5 runs (56 to 146 atoms): 16 to 481 s each on 16 vCPUs (AMD EPYC, Intel Xeon).", "r²SCAN+rVV10 single point of a slab in our DFT code, 5 runs (56 to 146 atoms): 27 to 1,293 s each on 16 vCPUs (AMD EPYC, Intel Xeon)."]}